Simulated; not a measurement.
{"formula": "HfO(SO4)", "space_group": "Pnma", "property": "infrared spectrum", "method": {"name": "r²SCAN, from the harmonic vibrations at Γ and the Born charges", "program": "dft", "known_error": "In our tests of r²SCAN on 200 measured infrared and Raman lines of 41 crystals, half of the frequencies were within 1.6% and nine in ten within 7%, soft ones worst, but no intensity was compared with a measurement."}, "notes": ["By symmetry, the optical modes are 11Ag + 7B1g + 11B2g + 7B3g, seen in Raman spectra alone; 13B1u + 9B2u + 13B3u, seen in infrared spectra alone; and 10Au, seen in neither.", "Only a few kinds of bond are examined in naming a mode's motion, so it may also stretch others.", "The lines are at their harmonic, transverse frequencies, and a negative one is imaginary. Stability away from Γ wasn't calculated. Intensities are areas, averaged over directions and for a mole of the formula as it's written. A relative one has the largest as 100, and is null where symmetry forbids the line. Brackets give the direction of the field that is absorbed. Only the main shares of the kinetic energy are given.", "The values leave out spin–orbit coupling.", "The remaining notes are on the crystal's structure and ground state.", "The gap in r²SCAN is typically 20 to 30% too narrow, by our tests."], "caution": "Some of these results are doubtful; see the notes after them.", "structure": {"cell": {"a": 11.591, "b": 5.527, "c": 6.923}, "sites": [["Hf", "4c", 0.0606, 0.25, 0.1619], ["S", "4c", 0.3461, 0.25, 0.9737], ["O", "4a", 0, 0, 0], ["O", "4c", 0.2247, 0.25, 0.037], ["O", "4c", 0.4191, 0.25, 0.1483], ["O", "8d", 0.1323, 0.5304, 0.3617]], "relaxed_in": "r²SCAN", "starting_structure": "a guess, made by putting other elements into another crystal's structure, and relaxing or resizing it with learned potentials"}, "values": {"infrared_active_lines": 35, "strongest_line_cm-1": null, "as_calculated_for_the_unstable_structure": {"strongest_line_cm-1": 1093, "its_intensity_km_per_mol": 1533, "total_intensity_km_per_mol": 8341, "highest_polar_longitudinal_frequency_cm-1": 1284, "lines": [{"frequency_cm-1": -59, "symmetry": "Au", "relative_intensity": null, "raman_active": false, "kinetic_energy": "O 97%", "motion": "turns SO₄ groups"}, {"frequency_cm-1": -43, "symmetry": "B2u (∥ b)", "relative_intensity": 0, "raman_active": false, "kinetic_energy": "O 94%"}, {"frequency_cm-1": -20, "symmetry": "B2g", "relative_intensity": null, "raman_active": true, "kinetic_energy": "O 90%", "motion": "turns SO₄ groups"}, {"frequency_cm-1": 7, "symmetry": "B1g", "relative_intensity": null, "raman_active": true, "kinetic_energy": "O 100%", "motion": "turns SO₄ groups"}, {"frequency_cm-1": 41, "symmetry": "Au", "relative_intensity": null, "raman_active": false, "kinetic_energy": "Hf 60%, O 31%"}, {"frequency_cm-1": 69, "symmetry": "B3u (∥ a)", "relative_intensity": 0, "raman_active": false, "kinetic_energy": "Hf 66%, O 26%"}, {"frequency_cm-1": 73, "symmetry": "B3g", "relative_intensity": null, "raman_active": true, "kinetic_energy": "O 95%", "motion": "turns SO₄ groups"}, {"frequency_cm-1": 83, "symmetry": "B1g", "relative_intensity": null, "raman_active": true, "kinetic_energy": "O 87%", "motion": "turns SO₄ groups"}, {"frequency_cm-1": 93, "symmetry": "B3g", "relative_intensity": null, "raman_active": true, "kinetic_energy": "O 89%", "motion": "turns SO₄ groups"}, {"frequency_cm-1": 97, "symmetry": "Ag", "relative_intensity": null, "raman_active": true, "kinetic_energy": "Hf 76%, O 15%"}, {"frequency_cm-1": 105, "symmetry": "Ag", "relative_intensity": null, "raman_active": true, "kinetic_energy": "O 91%", "motion": "turns SO₄ groups"}, {"frequency_cm-1": 106, "symmetry": "B2u (∥ b)", "relative_intensity": 0, "raman_active": false, "kinetic_energy": "O 100%"}, {"frequency_cm-1": 114, "symmetry": "Au", "relative_intensity": null, "raman_active": false, "kinetic_energy": "O 64%, Hf 28%"}, {"frequency_cm-1": 128, "symmetry": "Au", "relative_intensity": null, "raman_active": false, "kinetic_energy": "O 98%", "motion": "turns SO₄ groups"}, {"frequency_cm-1": 137, "symmetry": "B1u (∥ c)", "relative_intensity": 2, "raman_active": false, "kinetic_energy": "Hf 49%, O 48%"}, {"frequency_cm-1": 142, "symmetry": "B2g", "relative_intensity": null, "raman_active": true, "kinetic_energy": "Hf 59%, O 27%"}, {"frequency_cm-1": 147, "symmetry": "B3u (∥ a)", "relative_intensity": 0, "raman_active": false, "kinetic_energy": "O 90%", "motion": "turns SO₄ groups"}, {"frequency_cm-1": 148, "symmetry": "B2u (∥ b)", "relative_intensity": 14, "raman_active": false, "kinetic_energy": "O 63%, Hf 26%"}, {"frequency_cm-1": 160, "symmetry": "B1u (∥ c)", "relative_intensity": 0, "raman_active": false, "kinetic_energy": "O 67%, Hf 31%"}, {"frequency_cm-1": 162, "symmetry": "B2u (∥ b)", "relative_intensity": 8, "raman_active": false, "kinetic_energy": "O 92%"}, {"frequency_cm-1": 164, "symmetry": "B3g", "relative_intensity": null, "raman_active": true, "kinetic_energy": "O 82%"}, {"frequency_cm-1": 173, "symmetry": "Au", "relative_intensity": null, "raman_active": false, "kinetic_energy": "O 91%"}, {"frequency_cm-1": 178, "symmetry": "Ag", "relative_intensity": null, "raman_active": true, "kinetic_energy": "O 73%, S 18%", "motion": "shifts SO₄ groups"}, {"frequency_cm-1": 182, "symmetry": "B1g", "relative_intensity": null, "raman_active": true, "kinetic_energy": "O 79%, S 17%", "motion": "shifts SO₄ groups"}, {"frequency_cm-1": 192, "symmetry": "B1u (∥ c)", "relative_intensity": 10, "raman_active": false, "kinetic_energy": "O 59%, Hf 27%", "motion": "shifts SO₄ groups"}, {"frequency_cm-1": 196, "symmetry": "B3u (∥ a)", "relative_intensity": 0, "raman_active": false, "kinetic_energy": "O 66%, Hf 21%", "motion": "shifts SO₄ groups"}, {"frequency_cm-1": 216, "symmetry": "B1u (∥ c)", "relative_intensity": 7, "raman_active": false, "kinetic_energy": "O 74%, S 15%", "motion": "shifts SO₄ groups"}, {"frequency_cm-1": 219, "symmetry": "B2g", "relative_intensity": null, "raman_active": true, "kinetic_energy": "O 46%, Hf 41%"}, {"frequency_cm-1": 220, "symmetry": "Au", "relative_intensity": null, "raman_active": false, "kinetic_energy": "O 93%"}, {"frequency_cm-1": 222, "symmetry": "B2u (∥ b)", "relative_intensity": 0, "raman_active": false, "kinetic_energy": "O 100%"}, {"frequency_cm-1": 225, "symmetry": "B3u (∥ a)", "relative_intensity": 22, "raman_active": false, "kinetic_energy": "O 56%, Hf 33%", "motion": "shifts SO₄ groups"}, {"frequency_cm-1": 229, "symmetry": "B1g", "relative_intensity": null, "raman_active": true, "kinetic_energy": "Hf 94%"}, {"frequency_cm-1": 230, "symmetry": "B3g", "relative_intensity": null, "raman_active": true, "kinetic_energy": "Hf 94%"}, {"frequency_cm-1": 237, "symmetry": "B2g", "relative_intensity": null, "raman_active": true, "kinetic_energy": "Hf 64%, O 29%"}, {"frequency_cm-1": 240, "symmetry": "Ag", "relative_intensity": null, "raman_active": true, "kinetic_energy": "Hf 82%"}, {"frequency_cm-1": 253, "symmetry": "Ag", "relative_intensity": null, "raman_active": true, "kinetic_energy": "O 54%, Hf 30%, S 15%", "motion": "shifts SO₄ groups"}, {"frequency_cm-1": 253, "symmetry": "B3u (∥ a)", "relative_intensity": 6, "raman_active": false, "kinetic_energy": "O 91%"}, {"frequency_cm-1": 284, "symmetry": "B1u (∥ c)", "relative_intensity": 5, "raman_active": false, "kinetic_energy": "O 82%"}, {"frequency_cm-1": 285, "symmetry": "B2g", "relative_intensity": null, "raman_active": true, "kinetic_energy": "O 53%, Hf 26%, S 21%", "motion": "shifts SO₄ groups"}, {"frequency_cm-1": 338, "symmetry": "B3u (∥ a)", "relative_intensity": 0, "raman_active": false, "kinetic_energy": "O 96%"}, {"frequency_cm-1": 342, "symmetry": "B1u (∥ c)", "relative_intensity": 2, "raman_active": false, "kinetic_energy": "O 95%"}, {"frequency_cm-1": 411, "symmetry": "B2u (∥ b)", "relative_intensity": 0, "raman_active": false, "kinetic_energy": "O 100%", "motion": "bends SO₄ groups"}, {"frequency_cm-1": 418, "symmetry": "Au", "relative_intensity": null, "raman_active": false, "kinetic_energy": "O 100%", "motion": "bends SO₄ groups"}, {"frequency_cm-1": 425, "symmetry": "B1u (∥ c)", "relative_intensity": 0, "raman_active": false, "kinetic_energy": "O 100%", "motion": "bends SO₄ groups"}, {"frequency_cm-1": 426, "symmetry": "B3u (∥ a)", "relative_intensity": 0, "raman_active": false, "kinetic_energy": "O 99%", "motion": "bends SO₄ groups"}, {"frequency_cm-1": 428, "symmetry": "Ag", "relative_intensity": null, "raman_active": true, "kinetic_energy": "O 100%", "motion": "bends SO₄ groups"}, {"frequency_cm-1": 432, "symmetry": "B2g", "relative_intensity": null, "raman_active": true, "kinetic_energy": "O 99%", "motion": "bends SO₄ groups"}, {"frequency_cm-1": 432, "symmetry": "B3g", "relative_intensity": null, "raman_active": true, "kinetic_energy": "O 100%", "motion": "bends SO₄ groups"}, {"frequency_cm-1": 438, "symmetry": "B1g", "relative_intensity": null, "raman_active": true, "kinetic_energy": "O 100%", "motion": "bends SO₄ groups"}, {"frequency_cm-1": 608, "symmetry": "Ag", "relative_intensity": null, "raman_active": true, "kinetic_energy": "O 67%, S 33%", "motion": "bends SO₄ groups"}, {"frequency_cm-1": 609, "symmetry": "B2u (∥ b)", "relative_intensity": 2, "raman_active": false, "kinetic_energy": "O 69%, S 30%", "motion": "bends SO₄ groups"}, {"frequency_cm-1": 610, "symmetry": "Au", "relative_intensity": null, "raman_active": false, "kinetic_energy": "O 71%, S 28%", "motion": "bends SO₄ groups"}, {"frequency_cm-1": 612, "symmetry": "B3g", "relative_intensity": null, "raman_active": true, "kinetic_energy": "O 71%, S 29%", "motion": "bends SO₄ groups"}, {"frequency_cm-1": 612, "symmetry": "B3u (∥ a)", "relative_intensity": 1, "raman_active": false, "kinetic_energy": "O 65%, S 34%", "motion": "bends SO₄ groups"}, {"frequency_cm-1": 613, "symmetry": "B2g", "relative_intensity": null, "raman_active": true, "kinetic_energy": "O 69%, S 30%", "motion": "bends SO₄ groups"}, {"frequency_cm-1": 614, "symmetry": "B1g", "relative_intensity": null, "raman_active": true, "kinetic_energy": "O 72%, S 28%", "motion": "bends SO₄ groups"}, {"frequency_cm-1": 615, "symmetry": "B1u (∥ c)", "relative_intensity": 0, "raman_active": false, "kinetic_energy": "O 67%, S 32%", "motion": "bends SO₄ groups"}, {"frequency_cm-1": 628, "symmetry": "B1u (∥ c)", "relative_intensity": 0, "raman_active": false, "kinetic_energy": "O 63%, S 37%", "motion": "bends SO₄ groups"}, {"frequency_cm-1": 632, "symmetry": "Ag", "relative_intensity": null, "raman_active": true, "kinetic_energy": "O 66%, S 32%", "motion": "bends SO₄ groups"}, {"frequency_cm-1": 632, "symmetry": "B3u (∥ a)", "relative_intensity": 0, "raman_active": false, "kinetic_energy": "O 66%, S 32%", "motion": "bends SO₄ groups"}, {"frequency_cm-1": 637, "symmetry": "B2g", "relative_intensity": null, "raman_active": true, "kinetic_energy": "O 67%, S 33%", "motion": "bends SO₄ groups"}, {"frequency_cm-1": 689, "symmetry": "B2u (∥ b)", "relative_intensity": 91, "raman_active": false, "kinetic_energy": "O 97%", "motion": "stretches Hf–O"}, {"frequency_cm-1": 690, "symmetry": "Au", "relative_intensity": null, "raman_active": false, "kinetic_energy": "O 97%", "motion": "stretches Hf–O"}, {"frequency_cm-1": 890, "symmetry": "B3u (∥ a)", "relative_intensity": 22, "raman_active": false, "kinetic_energy": "O 91%", "motion": "stretches Hf–O"}, {"frequency_cm-1": 898, "symmetry": "B1u (∥ c)", "relative_intensity": 65, "raman_active": false, "kinetic_energy": "O 91%", "motion": "stretches Hf–O"}, {"frequency_cm-1": 1093, "symmetry": "B3u (∥ a)", "relative_intensity": 100, "raman_active": false, "kinetic_energy": "O 65%, S 35%", "motion": "stretches S–O antisymmetrically"}, {"frequency_cm-1": 1095, "symmetry": "Ag", "relative_intensity": null, "raman_active": true, "kinetic_energy": "O 62%, S 38%", "motion": "stretches S–O antisymmetrically"}, {"frequency_cm-1": 1101, "symmetry": "B2g", "relative_intensity": null, "raman_active": true, "kinetic_energy": "O 96%", "motion": "stretches S–O"}, {"frequency_cm-1": 1103, "symmetry": "B3u (∥ a)", "relative_intensity": 15, "raman_active": false, "kinetic_energy": "O 94%", "motion": "stretches S–O"}, {"frequency_cm-1": 1105, "symmetry": "B1u (∥ c)", "relative_intensity": 18, "raman_active": false, "kinetic_energy": "O 89%", "motion": "stretches S–O"}, {"frequency_cm-1": 1108, "symmetry": "B1u (∥ c)", "relative_intensity": 23, "raman_active": false, "kinetic_energy": "O 70%, S 30%", "motion": "stretches S–O antisymmetrically"}, {"frequency_cm-1": 1112, "symmetry": "Ag", "relative_intensity": null, "raman_active": true, "kinetic_energy": "O 84%, S 16%", "motion": "stretches S–O"}, {"frequency_cm-1": 1119, "symmetry": "B2g", "relative_intensity": null, "raman_active": true, "kinetic_energy": "O 63%, S 37%", "motion": "stretches S–O antisymmetrically"}, {"frequency_cm-1": 1122, "symmetry": "Ag", "relative_intensity": null, "raman_active": true, "kinetic_energy": "O 74%, S 26%", "motion": "stretches S–O"}, {"frequency_cm-1": 1159, "symmetry": "B2u (∥ b)", "relative_intensity": 83, "raman_active": false, "kinetic_energy": "O 58%, S 42%", "motion": "stretches S–O antisymmetrically"}, {"frequency_cm-1": 1164, "symmetry": "Au", "relative_intensity": null, "raman_active": false, "kinetic_energy": "O 57%, S 43%", "motion": "stretches S–O antisymmetrically"}, {"frequency_cm-1": 1165, "symmetry": "B3g", "relative_intensity": null, "raman_active": true, "kinetic_energy": "O 57%, S 43%", "motion": "stretches S–O antisymmetrically"}, {"frequency_cm-1": 1170, "symmetry": "B1g", "relative_intensity": null, "raman_active": true, "kinetic_energy": "O 57%, S 43%", "motion": "stretches S–O antisymmetrically"}, {"frequency_cm-1": 1204, "symmetry": "B1u (∥ c)", "relative_intensity": 39, "raman_active": false, "kinetic_energy": "O 68%, S 32%", "motion": "stretches S–O antisymmetrically"}, {"frequency_cm-1": 1233, "symmetry": "B3u (∥ a)", "relative_intensity": 6, "raman_active": false, "kinetic_energy": "O 65%, S 34%", "motion": "stretches S–O antisymmetrically"}, {"frequency_cm-1": 1273, "symmetry": "B2g", "relative_intensity": null, "raman_active": true, "kinetic_energy": "O 62%, S 38%", "motion": "stretches S–O antisymmetrically"}]}}, "ground_state": {"method": "r²SCAN", "program": "dft", "energy_above_hull_meV_per_atom": 8, "magnetic_order": "none"}, "notes_on_the_results": {"notes": ["The second strongest line, at 689 cm⁻¹, is 91% as strong as the strongest, so a small error could make them change places. No line or strength counts as a value, since the structure is unstable.", "The Born charges, as means over directions and each element's atoms, are 5.64 for Hf, 4.49 for S and −2.03 for O. A line's dipole needn't follow from the mean Born charges, since their principal values run from −5.58 to −0.93 for O.", "An imaginary frequency means that in r²SCAN the crystal would distort along that vibration. Moving the atoms along the vibration at 59i cm⁻¹ would lower the space group to P2_12_12_1."]}, "run_times": {"this_property": ["r²SCAN DFPT Γ-point phonons, permittivity and Born charges with their ground state (28 atoms, 24 k-points, further k-points of its own for the field's response): 90 s on 16 vCPUs (AMD EPYC)."]}}